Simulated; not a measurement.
{"property": "segregation of a dopant, solute or vacancy to a planar fault", "host": "AlN", "host_structure": "zinc-blende", "fault": "intrinsic stacking fault on (1 1 1)", "guest": "Y on a site of Al, neutral", "series": ["Guests on sites of Al at the intrinsic stacking fault on (1 1 1) in zinc-blende AlN"], "definition": "A segregation energy is that of the cell with the guest at a site, less that with it at the reference, 12.9 Å from the fault's middle. A negative one means that the fault binds the guest. The record is for this charge alone, which needn't be the stable one.", "method": "r²SCAN in VASP 6.6.1, with plane waves and PAW, in a fixed periodic cell of 264 sites, in which the faults lie 28 Å apart and the guest 10.7 Å from its images. The learned potential PET-MAD, which knows no charge, relaxed 24 starts, with the guest or its neighbours pushed off each site. r²SCAN relaxed every atom, from each ideal site, shaken and without symmetry. It took the PAW files N, Al and Y_sv, and our own optimiser moved the atoms. Any Bader charges are critic2's, on VASP's grid, and any moments are within the PAW spheres. The plane waves had a cutoff of 500 eV, with Gaussian smearing of 0.01 eV, and energies are taken to zero width. The k-mesh was 2×2×1, shifted off Γ. Each final structure was run with and without spin, unless it had closed shells and a gap of over 0.4 eV, and the lower state kept. HSE06 and PBEsol repeated the main sites as single points on r²SCAN's structures, at 500 and 500 eV. The structures were scaled by 1.002 for PBEsol, which brings the pure host to that functional's own volume. HSE06 began from r²SCAN's spin, at the one k-point (¼, ¼, ¼) and with a coarser grid for the orbitals, and its energies add r²SCAN's change from those to its own mesh and grid. There is no spin–orbit coupling, and no vibration or temperature. Neighbours are listed out to 2.31 Å, or to 1.22 times the nearest one's distance if that is more. The clean fault's and the perfect crystal's values are from smaller cells, with their own meshes and cutoffs.", "known_errors": "No segregation energy has been checked against a measurement. Wider or longer cells moved ten guests' energies by 0.003 eV (3%) on average, and at most by 0.019. A search with about three times the starts, and harder shakes, changed one of 32 cases drawn at random by over 0.01 eV: an interstitial H, by 0.08. None of those guests had a lone pair. Any checks and tests that are quoted were made in another program, our DFT code, on like cells. On 33 cases in semiconductors, the two programs' segregation energies differed on average by 0.005 eV (2%) in r²SCAN and 0.004 (2%) in HSE06, and at most by 0.04 of 1.5 eV.", "segregation_energy_on_the_site_nearest_the_fault's_middle_eV": {"r2SCAN": -0.067, "HSE06": -0.064, "PBEsol": -0.053}, "agreement": "The methods agree on the sign. They span 0.014, or 23% of their mean size.", "lowest_site_near_the_fault": {"height_ang": 2.81, "segregation_energy_eV": {"r2SCAN": -0.142, "HSE06": -0.143, "PBEsol": -0.129}}, "sites": [{"height_ang": 0.31, "segregation_energy_eV": {"r2SCAN": -0.067, "HSE06": -0.064, "PBEsol": -0.053}, "r2SCAN": {"without_the_guest": {"stacking": "hexagonal", "neighbours_ang": "4 N at 1.887"}, "neighbours_ang": "3 N at 2.157, 1 N at 2.172", "move_off_the_site_ang": 0.04, "bader_charge_e": 2.0, "gap_on_a_mesh_that_misses_the_band_edges_eV": 4.11}}, {"height_ang": -2.19, "segregation_energy_eV": {"r2SCAN": 0.044, "HSE06": 0.039, "PBEsol": 0.04}, "r2SCAN": {"without_the_guest": {"stacking": "hexagonal", "neighbours_ang": "1 N at 1.884, 3 N at 1.890"}, "neighbours_ang": "3 N at 2.158, 1 N at 2.164", "move_off_the_site_ang": 0.01, "bader_charge_e": 1.9, "gap_on_a_mesh_that_misses_the_band_edges_eV": 4.19}}, {"height_ang": 2.81, "segregation_energy_eV": {"r2SCAN": -0.142, "HSE06": -0.143, "PBEsol": -0.129}, "r2SCAN": {"without_the_guest": {"stacking": "cubic", "neighbours_ang": "3 N at 1.887, 1 N at 1.895"}, "neighbours_ang": "3 N at 2.157, 1 N at 2.183", "move_off_the_site_ang": 0.04, "bader_charge_e": 2.0, "gap_on_a_mesh_that_misses_the_band_edges_eV": 4.04}}, {"height_ang": -4.71, "segregation_energy_eV": {"r2SCAN": -0.032}, "r2SCAN": {"without_the_guest": {"stacking": "cubic", "neighbours_ang": "4 N at 1.891"}, "neighbours_ang": "3 N at 2.158, 1 N at 2.175", "move_off_the_site_ang": 0.02, "bader_charge_e": 1.9, "gap_on_a_mesh_that_misses_the_band_edges_eV": 4.21}}, {"height_ang": -12.28, "segregation_energy_eV": {"r2SCAN": -0.002}, "r2SCAN": {"without_the_guest": {"stacking": "cubic", "neighbours_ang": "4 N at 1.891"}, "neighbours_ang": "3 N at 2.157, 1 N at 2.169", "move_off_the_site_ang": 0.0, "bader_charge_e": 1.9, "gap_on_a_mesh_that_misses_the_band_edges_eV": 4.13}}, {"height_ang": 12.9, "role": "the reference", "stands_at_eV": 0.0, "r2SCAN": {"without_the_guest": {"stacking": "cubic", "neighbours_ang": "4 N at 1.891"}, "neighbours_ang": "3 N at 2.157, 1 N at 2.169", "move_off_the_site_ang": 0.0, "bader_charge_e": 1.9, "gap_on_a_mesh_that_misses_the_band_edges_eV": 4.08}}], "change_in_the_fault's_energy_for_each_percent_of_those_sites_mJ_per_m2": {"about": "It's an estimate for dilute guests spread at random, with no segregation. One part sums the energies on the 4 atomic planes of Al nearest the fault, and is uncertain by about 0.4, from the reference alone. The other is from the fault's own stress, as each per cent changes the lattice by +0.209%, taken as alike along all axes.", "r2SCAN": -8.0, "its_parts": {"from_the_sites": -3.8, "from_the_lattice": -4.2}}, "relaxation_volume_at_the_reference_from_the_cell's_pressure_r2SCAN_ang3": 13.0, "clean_fault_r2SCAN": {"energy_mJ_per_m2": -166, "expansion_along_the_normal_ang": -0.045, "volume_for_each_site_ang3": 10.4}, "perfect_crystal_r2SCAN": {"space_group": "F-43m (216)", "unstrained_cell_to_which_the_indices_refer": {"a_ang": 4.368, "b_ang": 4.368, "c_ang": 4.368, "alpha": 90.0, "beta": 90.0, "gamma": 90.0}, "bulk_modulus_at_fixed_shape_and_sites_GPa": 212, "unstrained_gap_on_its_own_denser_mesh_eV": 3.94}, "structures_r2SCAN": {"about": "The atoms are those nearest the guest, in Å from it, with z along the fault's normal.", "cell_ang": [[9.265, -5.349, 0.0], [0.0, 10.698, 0.0], [0.0, 0.0, 27.693]], "at_a_height_of_0.31_ang": ["Y 0.000 0.000 0.000", "N -1.775 -1.025 -0.671", "N 1.775 -1.025 -0.671", "N 0.000 2.051 -0.671", "N 0.000 0.000 2.172", "N 0.000 0.000 -3.024", "Al -1.603 -0.926 -2.507", "Al 1.604 -0.926 -2.506", "Al 0.000 1.851 -2.507", "Al -1.600 -2.723 0.038", "Al 1.601 -2.722 0.037", "Al -3.158 -0.025 0.038", "Al 1.558 2.748 0.038", "Al 3.158 -0.025 0.037", "Al -1.558 2.748 0.038", "Al -1.564 -0.903 2.623", "Al 0.001 1.806 2.623", "Al 1.565 -0.903 2.623"], "at_the_reference": ["Y 0.000 0.000 0.000", "N 1.759 1.015 -0.728", "N 0.000 -2.030 -0.728", "N -1.759 1.015 -0.728", "N 0.000 -0.001 2.169", "Al 1.595 2.723 -0.017", "Al -1.561 -2.742 -0.017", "Al 3.156 0.019 -0.017", "Al 1.561 -2.742 -0.017", "Al -3.156 0.019 -0.017", "Al -1.594 2.723 -0.017", "Al 0.000 1.810 2.597", "Al -1.568 -0.906 2.597", "Al 1.568 -0.906 2.597", "Al 1.594 0.920 -2.584", "Al 0.000 -1.840 -2.584", "Al -1.594 0.920 -2.584"]}, "run_times": ["r²SCAN relaxation of the perfect crystal, in VASP (2 atoms): 113 s on 16 vCPUs (Intel Xeon).", "r²SCAN relaxation of a fault, with single points of it and of the perfect crystal, in VASP (22 atoms): 637 s on 32 vCPUs (AMD EPYC).", "a search of a guest's sites and forms on the learned potential PET-MAD (264 atoms): 246 s on 16 vCPUs (Intel Xeon).", "r²SCAN runs of the wide cell without a guest, in VASP, 2 runs (264 atoms): 956 to 8,122 s each on 32 vCPUs (AMD EPYC, Intel Xeon).", "r²SCAN relaxation and single point of a guest at one site, in VASP, 6 runs (264 atoms): 2,912 to 5,385 s each on 32 vCPUs (AMD EPYC, Intel Xeon).", "HSE06 single points on r²SCAN's structures, in VASP, 4 runs (264 atoms): 3,357 to 4,165 s each on 32 vCPUs (AMD EPYC).", "PBEsol search for the perfect crystal's volume, in VASP (2 atoms): 26 s on 16 vCPUs (AMD EPYC).", "PBEsol single points on r²SCAN's structures, in VASP, 4 runs (264 atoms): 411 to 612 s each on 32 vCPUs (AMD EPYC, Intel Xeon)."]}